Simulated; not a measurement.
{"series": "OH replaced by X (2.5 per nm²), on amorphous Si₂N₂O with 1.7 NH₂, 3.4 OH and 3.4 NH per nm²", "what_changes": "the halogen X", "about": "These values are gathered from the members' own records, and the series may have further members that aren't given here. A pair of members is compared in the methods that have both. The methods disagree on it if two put it in opposite orders, each by more than any stated margin, and it's otherwise too close to tell if one is within that margin. Signs are counted likewise. A percentage is null where the mean size is within the margin. Agreement between methods doesn't show that they're right.", "quantities": [{"quantity": "the mean energy of OH(surface) + HX(g) → X(surface) + H₂O(g), in eV"}, {"quantity": "the rise of the vacuum level over the slab's inside, in eV", "methods_and_checks": ["r²SCAN+rVV10, on the lowest structures that a search on learned potentials and DFT's relaxations found. A mean or a change counts from the starting surface. RPBE, rev-vdW-DF2 and HSE06 are single points on the r²SCAN+rVV10 structures and lattice, and of those only rev-vdW-DF2 has dispersion. The cell keeps the untreated lattice, so a modified layer can be strained. Energies have no zero-point, thermal or spin–orbit terms, and none is a barrier. These values haven't been checked against measurements. A rebuilt layer's shift of levels depends on the structure that its search ended in, which all the methods share. In 76 such layers a second search moved it by a mean 22% (0.24 eV) in r²SCAN+rVV10, and by up to 2 eV, with a change of sign. It moved 78 plain overlayers' shifts by a mean 4%, and seven of those by 0.05 to 0.5 eV."], "agreement": {"margin": 0.03, "all methods": {"on_each_pair's_order": {"agree": 2, "disagree": 0, "too_close_to_tell": 1}}, "RPBE against r²SCAN+rVV10": {"on_each_pair's_order": {"agree": 2, "disagree": 0, "too_close_to_tell": 1}, "mean_difference": 0.01, "mean_absolute_difference_as_percent_of_the_mean_size": 13.0}, "rev-vdW-DF2 against r²SCAN+rVV10": {"on_each_pair's_order": {"agree": 2, "disagree": 0, "too_close_to_tell": 1}, "mean_difference": -0.01, "mean_absolute_difference_as_percent_of_the_mean_size": 13.0}, "HSE06 against r²SCAN+rVV10": {"on_each_pair's_order": {"agree": 2, "disagree": 0, "too_close_to_tell": 1}, "mean_difference": -0.00333, "mean_absolute_difference_as_percent_of_the_mean_size": 13.0}}}]}